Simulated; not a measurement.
{"formula": "Y3Rh9Sn3As2", "space_group": "P-62m", "property": "plasma frequency and Fermi velocity", "method": {"name": "r²SCAN", "program": "The DFT code and BoltzTraP2 26.3.1", "known_error": "In our tests on 28 metals, its plasma frequencies missed the measured ones by 13% in the median and were mostly too high, most of all in the magnets Fe and FeSn, at 1.7 and 2.6 times the measured."}, "notes": ["BoltzTraP2 interpolated the bands from 1040 irreducible k-points. The sums over the Fermi surface are at 300 K, without spin–orbit coupling. The plasma frequency is Drude's, unscreened. All electrons are taken to have one mean free path λ, which isn't calculated. Correlations that make electrons heavier are left out."], "structure": {"cell": {"a": 9.668, "c": 3.629}, "sites": [["Y", "3f", 0.3958, 0, 0], ["Rh", "3g", 0.1643, 0, 0.5], ["Rh", "6k", 0.1803, 0.7013, 0.5], ["Sn", "3f", 0.7624, 0, 0], ["As", "2c", "1/3", "2/3", 0]], "relaxed_in": "r²SCAN", "starting_structure": "a guess, made by putting other elements into another crystal's structure, and relaxing or resizing it with learned potentials"}, "values": {"plasma_frequency_eV": 3.31, "rms_fermi_velocity_1e5_m_per_s": 4.04, "resistivity_times_mean_free_path_1e-16_ohm_m2": 22.5, "lowest_plasma_frequency_eV": 1.93, "highest_plasma_frequency_eV": 5.04, "resistivity_times_mean_free_path_along_best_axis_1e-16_ohm_m2": 10.5, "resistivity_times_mean_free_path_along_worst_axis_1e-16_ohm_m2": 52.8}, "ground_state": {"method": "r²SCAN", "program": "dft", "energy_above_hull_meV_per_atom": 0, "magnetic_order": "none"}, "notes_on_the_results": {"notes": ["The plasma frequency is 1.93 eV in the ab plane and 5.04 along c, with a root mean square of 3.31. On their own k-mesh, these sums have 0.44 states per eV and atom at the Fermi level.", "The resistivity times λ is 52.8 × 10⁻¹⁶ Ω m² in the ab plane and 10.5 along c, with a harmonic mean of 22.5."]}, "run_times": {"this_property": ["r²SCAN single point with band energies, 10 runs (17 atoms, 176 k-points): from 13 s (bands at 35 k-points) to 2.1 min (bands at 320 k-points) on 16 vCPUs, summing to 13 min.", "BoltzTraP2, band interpolation and Boltzmann transport, 5 runs (17 atoms, 11 bands): from 3 s (35 irreducible k-points) to 13 s (1,040 irreducible k-points) on 4 vCPUs, summing to 32 s.", "Together these used 3.6 vCPU-hours."]}}